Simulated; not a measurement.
{"material": "I4/mmm K₂MgH₄(001) on I4/mmm SnF₄(001)", "family": "junctions of semiconductors and insulators", "design": {"substrate": "SnF4", "film": "K2MgH4", "fit": 1}, "method": "One abrupt interface between two stoichiometric slabs in vacuum, at 0 K, with the film strained to the substrate. Indices are on the axes of each space group's standard setting. Each crystal was relaxed beforehand in r²SCAN+rVV10 in VASP. The learned potential PET-MAD ranked its faces and endings, and with D3 chose the arrangement, and but for magnetic metals and some other magnets set the film's thinning and inner displacements and each slab's far face, which DFT holds as they are. r²SCAN+rVV10 in our DFT code (PAW, 480 eV, dipole correction) relaxed up to 6 Å on each side of the interface, and the same atoms of each slab alone, for up to three pairs of endings. The values are those of the pair with the highest work of separation less the cost of its two cuts, which is the potential's less what the bare slabs gain in DFT. Band edges are those of the unstrained bulk crystals in HSE06, plus any spin–orbit shift from r²SCAN in VASP, lined up by the atoms' potentials in each slab's middle, and followed to the interface along any field there.", "check_against_measurements": {"summary": "The valence offsets were compared with published measurements on 103 pairs, whatever face was measured, and the conduction offsets on 40, many of them derived from measured gaps. They were 0.91 and 0.93 eV off (root mean square). Half of the valence offsets were within 0.38 eV, but 19 missed by over 1 eV, and the worst by 3.9 eV. Sorted afterwards, those with a face that is said to be made neutral by a partly filled plane, or with a warning of a field, did no better than predicting no change, and those with a gap of over 6 eV were about 1.2 eV off. The work and the dipole are unchecked. About a fifth of the library was added after this comparison: most of its magnets, ordered alloys and semimetals, every crystal of over 24 atoms, and those with Pr, Nd or a noble gas.", "properties": {"valence offset": {"bar": "missed, with a mean error in a change of 0.92 eV, against a bar of 0.35 and 1.76 for predicting no change", "least_change_taken_as_resolved": "0.95 eV"}, "conduction offset": {"bar": "missed, with a mean error in a change of 0.70 eV, against a bar of 0.35 and 1.42 for predicting no change", "least_change_taken_as_resolved": "0.95 eV"}}}, "known_limit": "Our DFT code often warns that a k-mesh, which is shifted off Γ, lacks the crystal's symmetry. For 107 bulk crystals with that warning, the HSE06 gaps were within 0.1 eV of VASP's. Its effect on the slabs is untested.", "warnings": ["Nothing tests how far the two crystals would react in time, or whether this interface could be grown. Other faces, endings or oxygen contents can give very different values."], "caution": "Some of these results are doubtful; see the notes after them.", "substrate": {"formula": "SnF4", "space_group": "I4/mmm", "lattice_lengths_A": [4.065, 4.065, 7.606], "face": "(001)", "cells_in_the_ending": 1, "outer_planes_before_relaxing": "F, SnF₂ at 1.9 Å", "on_the_relaxed_bare_face": "each element's outermost atom lies at a depth of 0.0 Å for F and 1.9 Å for Sn", "hse06_gap_eV": 5.54, "r2scan_rvv10_gap_without_spin_orbit_coupling_eV": 4.07, "spin_orbit_coupling_included": true, "bare_ionisation_energy_eV": 12.5, "bare_electron_affinity_eV": 6.96}, "film": {"formula": "K2MgH4", "space_group": "I4/mmm", "lattice_lengths_A": [3.986, 3.986, 13.451], "face": "(001)", "cells_in_the_ending": 1, "outer_planes_before_relaxing": "KH, MgH₂ at 2.0 Å", "on_the_relaxed_bare_face": "each element's outermost atom lies at a depth of 0.0 Å for H, 0.1 Å for K and 2.0 Å for Mg", "note": "The lattice lengths are the unstrained crystal's, and the bare levels the strained film's.", "hse06_gap_eV": 4.6, "r2scan_rvv10_gap_without_spin_orbit_coupling_eV": 4.06, "spin_orbit_coupling_included": false, "bare_ionisation_energy_eV": 4.09, "bare_electron_affinity_eV": -0.51}, "fit": "1 cell of K₂MgH₄(001) on 1 of SnF₄(001), with [100] along [100], in 16.5 Å² and 46 atoms; the film is strained by +2.0% and +2.0% in the plane and −0.7% along its normal", "values": {"valence_offset_eV": 4.85, "conduction_offset_eV": 3.91, "work_of_separation_J_per_m2": 0.41, "shortest_distance_across_A": 2.86, "interface_dipole_eV": -3.56, "alignment": "staggered (type II), with the lower conduction edge in SnF₄ and the higher valence edge in K₂MgH₄"}, "standard_errors": {"valence_offset_eV": 0.2, "conduction_offset_eV": 0.2, "interface_dipole_eV": 0.2}, "definitions": {"valence_offset_eV": "The film's valence edge less the substrate's.", "conduction_offset_eV": "The film's conduction edge less the substrate's.", "work_of_separation_J_per_m2": "The energy to part the interface into two relaxed slabs, with the film still strained.", "shortest_distance_across_A": "The shortest distance between an atom of the substrate and one of the film.", "interface_dipole_eV": "How far joining raises the film's levels against the substrate's, from where a common vacuum level puts them.", "standard_errors": "Rough allowances for tied endings, a field in a slab, charge in r²SCAN's bands or a semimetal's gap on the k-mesh. They aren't statistical, and leave out the method's own error."}, "search": ["the learned potential PET-MAD, with D3's dispersion, relaxed 32 placings, and has a work of separation of 0.75 J/m² for this one", "SnF₄ ends, before relaxing and in one cell of its face, in F, SnF₂ at 1.9 Å", "K₂MgH₄ ends, before relaxing and in one cell of its face, in KH, MgH₂ at 2.0 Å"], "other_endings": [], "bonding": "shortest distance across 2.86 Å (K–F, the film's atom first); contacts within 1.17 times their covalent radii and 0.7 Å of both atoms' shortest: K–F 12.1 per nm² at 2.86–2.88 Å", "structure": {"cell_A": [[4.065, 0.0, 0.0], [0.0, 4.065, 0.0], [0.0, 0.0, 51.84]], "symbols": "F Sn F F F F Sn F F F F Sn F F F F Sn F F F F Sn F F F H K Mg H H K H H K Mg H H K H H K Mg H H K H", "substrate_atoms": 25, "positions_from_the_learned_potential_A": [[4.05, 0.0, 6.63], [4.06, 4.06, 8.51], [4.06, 2.03, 8.49], [2.03, 4.06, 8.49], [4.06, 0.0, 10.4], [2.03, 2.03, 10.53], [2.03, 2.03, 12.42], [2.03, 0.0, 12.42], [0.0, 2.03, 12.42], [2.03, 2.03, 14.32], [0.0, 0.0, 14.32], [0.0, 0.0, 16.22], [0.0, 2.03, 16.22], [2.03, 0.0, 16.22], [4.06, 4.06, 18.12], [2.03, 2.03, 18.13], [2.03, 2.03, 20.03], [2.03, 0.0, 20.03], [0.0, 2.03, 20.03], [2.03, 2.04, 21.95], [0.01, 0.01, 21.92], [0.03, 0.02, 23.8], [0.02, 2.05, 23.98], [2.06, 0.01, 23.94], [0.04, 0.02, 25.72], [2.13, 0.04, 45.21], [0.1, 2.08, 45.15], [2.13, 0.05, 43.24], [2.14, 2.08, 43.23], [0.1, 0.05, 43.23], [0.1, 2.08, 41.34], [2.14, 0.05, 41.26], [0.1, 2.08, 38.59], [2.14, 0.05, 38.53], [0.1, 2.08, 36.6], [0.11, 0.05, 36.6], [2.14, 2.08, 36.6], [2.14, 0.05, 34.68], [0.1, 2.08, 34.62], [2.12, 0.05, 31.99], [0.08, 2.07, 31.78], [2.11, 0.04, 29.93], [2.12, 2.07, 30.03], [0.08, 0.04, 30.04], [0.07, 2.07, 27.79], [2.1, 0.04, 28.06]], "relaxed_positions_A": [[4.05, 0.0, 6.63], [4.06, 4.06, 8.51], [4.06, 2.03, 8.49], [2.03, 4.06, 8.49], [4.06, 0.0, 10.4], [2.03, 2.03, 10.53], [2.03, 2.03, 12.42], [2.03, 0.0, 12.42], [0.0, 2.03, 12.42], [2.03, 2.03, 14.32], [0.0, 0.0, 14.32], [0.0, 0.0, 16.22], [0.0, 2.03, 16.22], [2.03, 0.0, 16.22], [4.06, 4.06, 18.12], [2.03, 2.03, 18.13], [2.03, 2.03, 20.03], [2.03, 0.0, 20.03], [0.0, 2.03, 20.03], [2.04, 2.03, 21.93], [0.01, 0.01, 21.93], [0.03, 0.01, 23.83], [0.02, 2.05, 23.97], [2.06, 0.01, 23.94], [0.03, 0.02, 25.75], [2.11, 0.04, 45.19], [0.08, 2.07, 45.13], [2.12, 0.04, 43.22], [2.12, 2.08, 43.21], [0.08, 0.05, 43.21], [0.08, 2.07, 41.32], [2.12, 0.04, 41.24], [0.09, 2.08, 38.56], [2.12, 0.04, 38.51], [0.09, 2.08, 36.58], [0.09, 0.04, 36.58], [2.12, 2.07, 36.58], [2.12, 0.04, 34.65], [0.09, 2.08, 34.59], [2.11, 0.04, 31.89], [0.08, 2.07, 31.81], [2.11, 0.04, 29.91], [2.11, 2.07, 29.93], [0.07, 0.04, 29.93], [0.07, 2.07, 27.78], [2.1, 0.04, 28.0]], "largest_force_eV_per_A": 0.013}, "notes_on_the_results": {"warnings": ["In r²SCAN's narrower gaps the two crystals' bands overlap, so charge that passes between them may make the offsets too small."]}, "run_times": ["structure search with the learned potential PET-MAD and D3 (46 atoms): 144 s on 16 vCPUs (AMD EPYC).", "r²SCAN+rVV10 potentials and edges of a bulk crystal in our DFT code, 2 runs (5 to 7 atoms): 5 s each on 16 vCPUs (AMD EPYC).", "HSE06 band edges of a bulk crystal in our DFT code, 2 runs (5 to 7 atoms): 6 to 7 s each on 16 vCPUs (AMD EPYC).", "r²SCAN+rVV10 relaxation of a slab in our DFT code, 3 runs (21 to 46 atoms): 25 to 141 s each on 16 vCPUs (AMD EPYC, Intel Xeon).", "r²SCAN+rVV10 single point of a slab in our DFT code, 3 runs (21 to 46 atoms): 12 to 85 s each on 16 vCPUs (Intel Xeon)."]}